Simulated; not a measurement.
{"series": "Adsorption of W(NtBu)2(NMe2)2 on layered materials", "what_changes": "the material", "about": "These values are gathered from the members' own records, and the series may have further members that aren't given here. A pair of members is compared in the methods that have both. The methods disagree on it if two put it in opposite orders, each by more than any stated margin, and it's otherwise too close to tell if one is within that margin. Signs are counted likewise. A percentage is null where the mean size is within the margin. Agreement between methods doesn't show that they're right.", "quantities": [{"quantity": "adsorption energy, in eV", "methods_and_checks": ["Plane-wave PAW DFT, with one adsorbate in a periodic slab's cell. A learned potential proposed the poses, r²SCAN+rVV10 relaxed the best, and the other functionals took its lowest structure, which they relaxed again on metals and left as it was elsewhere, so another form may be lower in them. Each value is for the lowest structure found in which the adsorbate stays whole, counted from the clean slab and the free adsorbate, and is negative for binding. A member that reacted in every start, or in effect in its lowest structure, is missing. Reactions weren't searched for and no barrier was calculated, so a member with no remark on a lower product may be only metastable too. Members can also differ in their cell, as each one's coverage shows, and unlike surfaces in their slab's thickness and in how fully they're ended."], "members": [{"member": "a free sheet of graphene", "note": "0.8 per nm²; no bond to the surface; its class is unchecked against measurements", "r²SCAN+rVV10": -0.81, "rev-vdW-DF2": -0.78, "RPBE-D3": -0.83}, {"member": "a free monolayer of h-BN", "note": "0.7 per nm²; no bond to the surface; its class is unchecked against measurements", "r²SCAN+rVV10": -0.78, "rev-vdW-DF2": -0.74, "RPBE-D3": -0.78, "HSE06-D3": -0.88, "ωB97M-V": -0.94}, {"member": "a free monolayer of MoS₂", "note": "0.7 per nm²; no bond to the surface; its class is unchecked against measurements", "r²SCAN+rVV10": -0.84, "rev-vdW-DF2": -0.81, "RPBE-D3": -0.96, "HSE06-D3": -1.22, "ωB97M-V": -1.03}, {"member": "a free monolayer of WS₂", "note": "0.7 per nm²; no bond to the surface; its class is unchecked against measurements", "r²SCAN+rVV10": -0.84, "rev-vdW-DF2": -0.8, "RPBE-D3": -0.99, "HSE06-D3": -1.28, "ωB97M-V": -1.03}, {"member": "a free monolayer of WSe₂", "note": "0.7 per nm²; no bond to the surface; its class is unchecked against measurements", "r²SCAN+rVV10": -0.83, "rev-vdW-DF2": -0.75, "RPBE-D3": -1.0, "HSE06-D3": -1.3, "ωB97M-V": -1.01}], "agreement": {"margin": 0.05, "all methods": {"on_each_member's_sign": {"agree": 5, "disagree": 0}, "on_each_pair's_order": {"agree": 2, "disagree": 1, "too_close_to_tell": 7}}, "rev-vdW-DF2 against r²SCAN+rVV10": {"on_each_member's_sign": {"agree": 5, "disagree": 0}, "on_each_pair's_order": {"agree": 2, "disagree": 0, "too_close_to_tell": 8}, "mean_difference": 0.044, "mean_absolute_difference_as_percent_of_the_mean_size": 5.4, "mean_absolute_difference_in_changes_between_members_as_percent_of_their_mean_size": null}, "RPBE-D3 against r²SCAN+rVV10": {"on_each_member's_sign": {"agree": 5, "disagree": 0}, "on_each_pair's_order": {"agree": 2, "disagree": 0, "too_close_to_tell": 8}, "mean_difference": -0.092, "mean_absolute_difference_as_percent_of_the_mean_size": 11.2, "mean_absolute_difference_in_changes_between_members_as_percent_of_their_mean_size": null}, "HSE06-D3 against r²SCAN+rVV10": {"on_each_member's_sign": {"agree": 4, "disagree": 0}, "on_each_pair's_order": {"agree": 2, "disagree": 0, "too_close_to_tell": 4}, "mean_difference": -0.348, "mean_absolute_difference_as_percent_of_the_mean_size": 42.2, "mean_absolute_difference_in_changes_between_members_as_percent_of_their_mean_size": null}, "ωB97M-V against r²SCAN+rVV10": {"on_each_member's_sign": {"agree": 4, "disagree": 0}, "on_each_pair's_order": {"agree": 2, "disagree": 0, "too_close_to_tell": 4}, "mean_difference": -0.18, "mean_absolute_difference_as_percent_of_the_mean_size": 21.9, "mean_absolute_difference_in_changes_between_members_as_percent_of_their_mean_size": null}}}]}